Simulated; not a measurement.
{"formula": "Sc7Te", "space_group": "Cmcm", "property": "Bader charges", "method": {"name": "r²SCAN, with Bader's analysis of the density", "program": "our DFT code", "known_error": "In our tests on over 100 crystals, our DFT code's and VASP's mean charges of an element differed by 0.01 e in the median, and by about 0.3 e at most, in perchlorates, where our DFT code's match a calculation with all the electrons."}, "notes": ["Sites are numbered by element in the order of the structure's list, and are given only where an element's atoms differ by 0.05 e or more.", "A Bader charge is not an oxidation state: in a salt it's usually smaller, and in an alloy it also counts how the atoms share the space.", "Our own script averages the atoms' charges, and gives any maximum of the density on a bond between two like atoms of a non-metal or metalloid to those atoms.", "Electrons between the atoms, as in an electride, count as an atom's unless the density has a maximum there.", "The values leave out spin–orbit coupling."], "caution": "The crystal's structure or ground state is in some doubt; see the notes after the results.", "structure": {"cell": {"a": 3.613, "b": 11.558, "c": 18.695}, "sites": [["Sc", "4c", 0, 0.0636, 0.25], ["Sc", "8f", 0, 0.1436, 0.0137], ["Sc", "8f", 0, 0.2539, 0.6447], ["Sc", "8f", 0, 0.4812, 0.1076], ["Te", "4c", 0, 0.3526, 0.25]], "relaxed_in": "r²SCAN", "starting_structure": "a guess, made by putting other elements into another crystal's structure, and relaxing or resizing it with learned potentials"}, "values": {"mean_charges_e": {"Sc": 0.33, "Te": -1.88}, "charges_of_unlike_sites_e": {"Sc1": 0.77, "Sc2": 0.46, "Sc3": -0.22, "Sc4": 0.54}, "mean_basin_volumes_Å3": {"Sc": 22.2, "Te": 36.2}, "electrons_outside_the_atoms_per_formula_unit": 0.45}, "ground_state": {"method": "r²SCAN", "program": "our DFT code", "energy_above_hull_meV_per_atom": 22, "magnetic_order": "antiferromagnetic", "kind_of_order_is_decided_in_this_method": false}, "notes_on_the_results": {"notes": ["The density has maxima away from the nuclei, whose 0.45 electrons per formula unit belong to no atom.", "The remaining notes are on the crystal's structure and ground state.", "The magnetic order is undecided, since the lowest states are too close to rank with confidence. DFT often gives a metal weak moments that the real one lacks, so this one's may not be real."]}, "run_times": {"this_property": ["Our DFT code, r²SCAN single point with Bader charges, 2 runs (32 atoms, 160 k-points, spin-polarised): 8.5 to 9.1 min each on 16 vCPUs."]}}